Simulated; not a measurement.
{"series": "Light impurities in NiSi, at Ni vacancies", "what_changes": "the guest", "about": "These values are gathered from the members' own records, and the series may have further members that aren't given here. A pair of members is compared in the methods that have both. The methods disagree on it if two put it in opposite orders, each by more than any stated margin, and it's otherwise too close to tell if one is within that margin. Signs are counted likewise. A percentage is null where the mean size is within the margin. Agreement between methods doesn't show that they're right.", "quantities": [{"quantity": "the static solution energy from the guest's element, with the removed atom going to its own pure element, in eV", "methods_and_checks": ["Calculated in VASP, in an ideal crystal, at r²SCAN's structures, which began from learned potentials' searches. The other methods are single points. We found no sound measurement for this sort of guest and host, so these values are unchecked."], "members": [{"member": "H", "note": "The guest's element is taken as H₂ gas.", "r²SCAN": 2.76, "r²SCAN+rVV10": 2.76, "PBEsol": 2.58, "RPBE": 2.71}, {"member": "He", "note": "The guest's element is taken as He gas.", "r²SCAN": 4.3, "r²SCAN+rVV10": 4.32, "PBEsol": 4.14, "RPBE": 4.11}, {"member": "B", "note": "The guest's element is taken as α-rhombohedral B.", "r²SCAN": 3.04, "r²SCAN+rVV10": 3.07, "PBEsol": 3.07, "RPBE": 2.86}, {"member": "C", "note": "The guest's element is taken as diamond, which is not its standard state.", "r²SCAN": 3.35, "r²SCAN+rVV10": 3.39, "PBEsol": 3.53, "RPBE": 3.23}, {"member": "N", "note": "The guest's element is taken as N₂ gas.", "r²SCAN": 1.97, "r²SCAN+rVV10": 1.9, "PBEsol": 2.01, "RPBE": 2.35}, {"member": "O", "note": "The guest's element is taken as O₂ gas.", "r²SCAN": -0.08, "r²SCAN+rVV10": -0.15, "PBEsol": 0.01, "RPBE": 0.27}, {"member": "F", "note": "The guest's element is taken as F₂ gas.", "r²SCAN": 0.78, "r²SCAN+rVV10": 0.75, "PBEsol": 0.91, "RPBE": 1.04}, {"member": "P", "note": "The guest's element is taken as P₂ gas, which is not its standard state. In the lowest interstitial at least one of the host's atoms has left its own site, which may take a high barrier. The values assume that such an atom stays near, though it may go off altogether and leave the guest with a vacancy. By the quicker settings, the guest in the undisturbed crystal lies about 1.6 eV higher, and would have a higher solution energy, a stronger binding to vacancies and perhaps a lower barrier, by up to that much. That vacancy isn't a plain one: with the guest a host atom takes another element's site. Its own record lists a doubt.", "r²SCAN": 1.94, "r²SCAN+rVV10": 1.76, "PBEsol": 1.56, "RPBE": 2.06}, {"member": "S", "note": "The guest's element is taken as S₂ gas, which is not its standard state.", "r²SCAN": 2.97, "r²SCAN+rVV10": 2.82, "PBEsol": 2.55, "RPBE": 2.91}, {"member": "Cl", "note": "The guest's element is taken as Cl₂ gas. That vacancy isn't a plain one: with the guest a host atom takes another element's site. Its own record lists a doubt.", "r²SCAN": 4.67, "r²SCAN+rVV10": 4.56, "PBEsol": 4.59, "RPBE": 4.73}, {"member": "Br", "note": "The guest's element is taken as Br₂ gas, which is not its standard state. That vacancy isn't a plain one: with the guest a host atom takes another element's site. Its own record lists a doubt.", "r²SCAN": 5.55, "r²SCAN+rVV10": 5.41, "PBEsol": 5.21, "RPBE": 5.44}, {"member": "I", "note": "The guest's element is taken as I₂ gas, which is not its standard state. In the lowest interstitial at least one of the host's atoms has left its own site, which may take a high barrier. The values assume that such an atom stays near, though it may go off altogether and leave the guest with a vacancy. That vacancy isn't a plain one: with the guest a host atom takes another element's site. Its own record lists a doubt.", "r²SCAN": 6.77, "r²SCAN+rVV10": 6.56, "PBEsol": 6.11, "RPBE": 6.42}], "agreement": {"margin": 0.03, "all methods": {"on_each_member's_sign": {"agree": 11, "disagree": 1}, "on_each_pair's_order": {"agree": 63, "disagree": 1, "too_close_to_tell": 2}}, "r²SCAN+rVV10 against r²SCAN": {"on_each_member's_sign": {"agree": 12, "disagree": 0}, "on_each_pair's_order": {"agree": 65, "disagree": 0, "too_close_to_tell": 1}, "mean_difference": -0.0725, "mean_absolute_difference_as_percent_of_the_mean_size": 2.8, "mean_absolute_difference_in_changes_between_members_as_percent_of_their_mean_size": 4.5}, "PBEsol against r²SCAN": {"on_each_member's_sign": {"agree": 11, "disagree": 0, "too_close_to_tell": 1}, "on_each_pair's_order": {"agree": 64, "disagree": 0, "too_close_to_tell": 2}, "mean_difference": -0.146, "mean_absolute_difference_as_percent_of_the_mean_size": 7.0, "mean_absolute_difference_in_changes_between_members_as_percent_of_their_mean_size": 13.3}, "RPBE against r²SCAN": {"on_each_member's_sign": {"agree": 11, "disagree": 1}, "on_each_pair's_order": {"agree": 64, "disagree": 1, "too_close_to_tell": 1}, "mean_difference": 0.00917, "mean_absolute_difference_as_percent_of_the_mean_size": 5.8, "mean_absolute_difference_in_changes_between_members_as_percent_of_their_mean_size": 11.7}}}, {"quantity": "the static binding energy of an interstitial guest to the vacancy, positive where they attract, in eV", "methods_and_checks": ["Calculated in VASP, in an ideal crystal, at r²SCAN's structures, which began from learned potentials' searches. The other methods are single points. We found no sound measurement for this sort of guest and host, so these values are unchecked."], "members": [{"member": "H", "r²SCAN": 0.35, "r²SCAN+rVV10": 0.35, "PBEsol": 0.3, "RPBE": 0.32}, {"member": "He", "r²SCAN": 1.76, "r²SCAN+rVV10": 1.76, "PBEsol": 1.63, "RPBE": 1.64}, {"member": "B", "r²SCAN": 1.19, "r²SCAN+rVV10": 1.18, "PBEsol": 0.98, "RPBE": 1.08}, {"member": "C", "r²SCAN": 1.88, "r²SCAN+rVV10": 1.9, "PBEsol": 1.71, "RPBE": 1.68}, {"member": "N", "r²SCAN": 1.98, "r²SCAN+rVV10": 1.98, "PBEsol": 1.82, "RPBE": 1.81}, {"member": "O", "r²SCAN": 2.17, "PBEsol": 2.13, "RPBE": 2.0}, {"member": "F", "r²SCAN": 1.85, "r²SCAN+rVV10": 1.9, "PBEsol": 2.03, "RPBE": 1.74}, {"member": "P", "note": "In the lowest interstitial at least one of the host's atoms has left its own site, which may take a high barrier. The values assume that such an atom stays near, though it may go off altogether and leave the guest with a vacancy. By the quicker settings, the guest in the undisturbed crystal lies about 1.6 eV higher, and would have a higher solution energy, a stronger binding to vacancies and perhaps a lower barrier, by up to that much. That vacancy isn't a plain one: with the guest a host atom takes another element's site. Its own record lists a doubt.", "r²SCAN": 1.95, "r²SCAN+rVV10": 2.01, "PBEsol": 1.98, "RPBE": 1.74}, {"member": "S", "r²SCAN": 2.08, "r²SCAN+rVV10": 2.11, "PBEsol": 2.01, "RPBE": 1.93}, {"member": "Cl", "note": "That vacancy isn't a plain one: with the guest a host atom takes another element's site. Its own record lists a doubt.", "r²SCAN": 2.08, "r²SCAN+rVV10": 2.13, "PBEsol": 2.04, "RPBE": 1.79}, {"member": "Br", "note": "That vacancy isn't a plain one: with the guest a host atom takes another element's site. Its own record lists a doubt.", "r²SCAN": 2.03, "r²SCAN+rVV10": 2.08, "PBEsol": 2.01, "RPBE": 1.76}, {"member": "I", "note": "In the lowest interstitial at least one of the host's atoms has left its own site, which may take a high barrier. The values assume that such an atom stays near, though it may go off altogether and leave the guest with a vacancy. That vacancy isn't a plain one: with the guest a host atom takes another element's site. Its own record lists a doubt.", "r²SCAN+rVV10": 2.27, "PBEsol": 2.2, "RPBE": 2.05}]}]}